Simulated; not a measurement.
{"formula": "MgP2", "space_group": "P2_1/c", "property": "effective masses", "method": {"name": "r²SCAN without spin–orbit coupling or phonons, as the bare bands' conductivity masses, averaged over each edge's carriers at 300 K", "program": "The DFT code and BoltzTraP2 26.3.1", "known_error": "In our tests against HSE06 with spin–orbit coupling, r²SCAN's mean masses were 8% off for the electrons of 12 semiconductors and 13% off for the holes of nine, which were mostly too light."}, "notes": ["A carrier's mass is the harmonic mean over directions.", "The distance to the next band is the least at one k-point, among the states within 0.1 eV of the edge.", "Coordinates of k are in the reciprocal axes of the conventional cell."], "structure": {"cell": {"a": 9.38, "b": 7.635, "c": 7.937, "beta": 102.34}, "sites": [["Mg", "4e", 0.0742, 0.2468, 0.3912], ["Mg", "4e", 0.3897, 0.6004, 0.2243], ["P", "4e", 0.0945, 0.7368, 0.901], ["P", "4e", 0.2321, 0.5267, 0.4498], ["P", "4e", 0.2464, 0.5164, 0.9161], ["P", "4e", 0.3679, 0.5625, 0.7109]], "relaxed_in": "r²SCAN", "starting_structure": "a guess, made by putting other elements into another crystal's structure, and relaxing or resizing it with learned potentials"}, "values": {"electron_mass_mₑ": 0.43, "electron_masses_by_direction_mₑ": {"at 2° from c": 0.23, "at 2° from the normal to the bc plane": 0.76, "along b": 0.79}, "electron_density_of_states_mass_mₑ": 0.46, "effective_density_of_conduction_states_at_300_K_per_cm3": 7.9e+18, "conduction_bottom_at": "Γ", "distance_to_the_next_conduction_band_eV": 0.28, "hole_mass_mₑ": 0.87, "hole_masses_by_direction_mₑ": {"along c": 0.3, "along b": 9.8, "normal to the bc plane": 28}, "hole_density_of_states_mass_mₑ": 4.4, "effective_density_of_valence_states_at_300_K_per_cm3": 2.3e+20, "valence_top_at": "near k = (0, 0.41, 0)", "distance_to_the_next_valence_band_eV": 0.0}, "ground_state": {"method": "r²SCAN", "program": "dft", "energy_above_hull_meV_per_atom": 64, "magnetic_order": "none"}, "notes_on_the_results": {"notes": ["The remaining notes are on the crystal's structure and ground state.", "At its size, the gap in r²SCAN is typically 20 to 40% too narrow, by our tests, and can be under half the real one."]}, "run_times": {"this_property": ["r²SCAN single point with band energies, 6 runs (24 atoms, 3×3×3 k-mesh): from 8 s (bands at 33 k-points) to 36 s (bands at 320 k-points) on 16 vCPUs (AMD EPYC), summing to 2.4 min.", "r²SCAN single point with band energies (24 atoms, 3×3×3 k-mesh, bands at 1 k-point): 15 s on 4 vCPUs (AMD EPYC).", "BoltzTraP2, band interpolation and Boltzmann transport (24 atoms, 4 bands, 709 irreducible k-points): 19 s on 4 vCPUs (AMD EPYC).", "Together these used 41 vCPU-minutes."]}}